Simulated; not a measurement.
{"series": "Adsorption of W(CO)6 on β-Si₃N₄(0001)", "what_changes": "how the surface is ended", "about": "These values are gathered from the members' own records, and the series may have further members that aren't given here. A pair of members is compared in the methods that have both. The methods disagree on it if two put it in opposite orders, each by more than any stated margin, and it's otherwise too close to tell if one is within that margin. Signs are counted likewise. A percentage is null where the mean size is within the margin. Agreement between methods doesn't show that they're right.", "quantities": [{"quantity": "adsorption energy, in eV", "methods_and_checks": ["Plane-wave PAW DFT, with one adsorbate in a periodic slab's cell. A learned potential proposed the poses, r²SCAN+rVV10 relaxed the best, and the other functionals took its lowest structure, which they relaxed again on metals and left as it was elsewhere, so another form may be lower in them. Each value is for the lowest structure found in which the adsorbate stays whole, counted from the clean slab and the free adsorbate, and is negative for binding. A member that reacted in every start, or in effect in its lowest structure, is missing. Reactions weren't searched for and no barrier was calculated, so a member with no remark on a lower product may be only metastable too. Members can also differ in their cell, as each one's coverage shows, and unlike surfaces in their slab's thickness and in how fully they're ended."], "members": [{"member": "bare β-Si₃N₄(0001)", "note": "0.7 per nm²; O bonded to the surface's Si at 1.63 Å; counted from a metastable form of the clean slab; its class is unchecked against measurements", "r²SCAN+rVV10": -5.43, "rev-vdW-DF2": -4.83, "RPBE-D3": -3.81, "HSE06-D3": -5.61, "ωB97M-V": -5.14}, {"member": "β-Si₃N₄(0001) with 6.0 F and 6.0 NH per nm²", "note": "0.7 per nm²; hydrogen-bonded; its class is unchecked against measurements", "r²SCAN+rVV10": -0.55, "rev-vdW-DF2": -0.43, "RPBE-D3": -0.51, "HSE06-D3": -0.6, "ωB97M-V": -0.57}, {"member": "β-Si₃N₄(0001) with 6.0 NH₂ and 6.0 NH per nm²", "note": "0.7 per nm²; no bond to the surface; the search also met a lower product of a reaction, at -0.48 eV in r²SCAN+rVV10; its class is unchecked against measurements", "r²SCAN+rVV10": -0.43, "rev-vdW-DF2": -0.33, "RPBE-D3": -0.43, "HSE06-D3": -0.5, "ωB97M-V": -0.45}, {"member": "β-Si₃N₄(0001) with 6.0 OH and 6.0 NH per nm²", "note": "0.7 per nm²; no bond to the surface; counted from a metastable form of the clean slab; its class is unchecked against measurements", "r²SCAN+rVV10": -0.66, "rev-vdW-DF2": -0.5, "RPBE-D3": -0.56, "HSE06-D3": -0.69, "ωB97M-V": -0.71}], "agreement": {"margin": 0.05, "all methods": {"on_each_member's_sign": {"agree": 4, "disagree": 0}, "on_each_pair's_order": {"agree": 5, "disagree": 0, "too_close_to_tell": 1}}, "rev-vdW-DF2 against r²SCAN+rVV10": {"on_each_member's_sign": {"agree": 4, "disagree": 0}, "on_each_pair's_order": {"agree": 6, "disagree": 0}, "mean_difference": 0.245, "mean_absolute_difference_as_percent_of_the_mean_size": 13.9, "mean_absolute_difference_in_changes_between_members_as_percent_of_their_mean_size": 10.2}, "RPBE-D3 against r²SCAN+rVV10": {"on_each_member's_sign": {"agree": 4, "disagree": 0}, "on_each_pair's_order": {"agree": 5, "disagree": 0, "too_close_to_tell": 1}, "mean_difference": 0.44, "mean_absolute_difference_as_percent_of_the_mean_size": 24.9, "mean_absolute_difference_in_changes_between_members_as_percent_of_their_mean_size": 32.6}, "HSE06-D3 against r²SCAN+rVV10": {"on_each_member's_sign": {"agree": 4, "disagree": 0}, "on_each_pair's_order": {"agree": 6, "disagree": 0}, "mean_difference": -0.0825, "mean_absolute_difference_as_percent_of_the_mean_size": 4.7, "mean_absolute_difference_in_changes_between_members_as_percent_of_their_mean_size": 3.1}, "ωB97M-V against r²SCAN+rVV10": {"on_each_member's_sign": {"agree": 4, "disagree": 0}, "on_each_pair's_order": {"agree": 6, "disagree": 0}, "mean_difference": 0.05, "mean_absolute_difference_as_percent_of_the_mean_size": 5.4, "mean_absolute_difference_in_changes_between_members_as_percent_of_their_mean_size": 6.8}}}]}